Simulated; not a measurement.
{"series": "Adsorption of ethyl compounds, EtX, on fluorinated monoclinic HfO₂(-111), with 18.3 F per nm²", "what_changes": "the head group X", "about": "These values are gathered from the members' own records, and the series may have further members that aren't given here. A pair of members is compared in the methods that have both. The methods disagree on it if two put it in opposite orders, each by more than any stated margin, and it's otherwise too close to tell if one is within that margin. Signs are counted likewise. A percentage is null where the mean size is within the margin. Agreement between methods doesn't show that they're right.", "quantities": [{"quantity": "adsorption energy, in eV", "methods_and_checks": ["Plane-wave PAW DFT, with one adsorbate in a periodic slab's cell. A learned potential proposed the poses, r²SCAN+rVV10 relaxed the best, and the other functionals took its lowest structure, which they relaxed again on metals and left as it was elsewhere, so another form may be lower in them. Each value is for the lowest structure found in which the adsorbate stays whole, counted from the clean slab and the free adsorbate, and is negative for binding. A member that reacted in every start, or in effect in its lowest structure, is missing. Reactions weren't searched for and no barrier was calculated, so a member with no remark on a lower product may be only metastable too. Members can also differ in their cell, as each one's coverage shows, and unlike surfaces in their slab's thickness and in how fully they're ended."], "members": [{"member": "C2H6", "note": "0.8 per nm²; no bond to the surface; counted from a metastable form of the clean slab; its class is unchecked against measurements", "r²SCAN+rVV10": -0.27, "rev-vdW-DF2": -0.19, "RPBE-D3": -0.22, "HSE06-D3": -0.28, "ωB97M-V": -0.29}, {"member": "EtNH2", "note": "0.8 per nm²; N bonded to the surface's Hf at 2.35 Å, hydrogen-bonded, with 1 Hf–F bond of the slab opened; counted from a metastable form of the clean slab; its class is unchecked against measurements", "r²SCAN+rVV10": -1.72, "rev-vdW-DF2": -1.48, "RPBE-D3": -1.36, "HSE06-D3": -1.72, "ωB97M-V": -1.73}, {"member": "EtOH", "note": "0.8 per nm²; O bonded to the surface's Hf at 2.23 Å, hydrogen-bonded, with 1 Hf–F bond of the slab opened; counted from a metastable form of the clean slab; its class is unchecked against measurements", "r²SCAN+rVV10": -1.45, "rev-vdW-DF2": -1.22, "RPBE-D3": -0.97, "HSE06-D3": -1.43, "ωB97M-V": -1.45}, {"member": "EtSH", "note": "0.8 per nm²; S bonded to the surface's Hf at 2.91 Å, with 1 Hf–F bond of the slab opened; counted from a metastable form of the clean slab; its class is unchecked against measurements", "r²SCAN+rVV10": -0.95, "rev-vdW-DF2": -0.77, "RPBE-D3": -0.64, "HSE06-D3": -1.03, "ωB97M-V": -0.93}, {"member": "EtCOOH", "note": "0.8 per nm²; O bonded to the surface's Hf at 2.17 Å, hydrogen-bonded, with 1 Hf–F bond of the slab opened; counted from a metastable form of the clean slab; its class is unchecked against measurements", "r²SCAN+rVV10": -1.56, "rev-vdW-DF2": -1.27, "RPBE-D3": -0.97, "HSE06-D3": -1.54, "ωB97M-V": -1.56}], "agreement": {"margin": 0.05, "all methods": {"on_each_member's_sign": {"agree": 5, "disagree": 0}, "on_each_pair's_order": {"agree": 9, "disagree": 0, "too_close_to_tell": 1}}, "rev-vdW-DF2 against r²SCAN+rVV10": {"on_each_member's_sign": {"agree": 5, "disagree": 0}, "on_each_pair's_order": {"agree": 9, "disagree": 0, "too_close_to_tell": 1}, "mean_difference": 0.204, "mean_absolute_difference_as_percent_of_the_mean_size": 17.1, "mean_absolute_difference_in_changes_between_members_as_percent_of_their_mean_size": 13.7}, "RPBE-D3 against r²SCAN+rVV10": {"on_each_member's_sign": {"agree": 5, "disagree": 0}, "on_each_pair's_order": {"agree": 9, "disagree": 0, "too_close_to_tell": 1}, "mean_difference": 0.358, "mean_absolute_difference_as_percent_of_the_mean_size": 30.1, "mean_absolute_difference_in_changes_between_members_as_percent_of_their_mean_size": 35.6}, "HSE06-D3 against r²SCAN+rVV10": {"on_each_member's_sign": {"agree": 5, "disagree": 0}, "on_each_pair's_order": {"agree": 10, "disagree": 0}, "mean_difference": -0.01, "mean_absolute_difference_as_percent_of_the_mean_size": 2.2, "mean_absolute_difference_in_changes_between_members_as_percent_of_their_mean_size": 6.6}, "ωB97M-V against r²SCAN+rVV10": {"on_each_member's_sign": {"agree": 5, "disagree": 0}, "on_each_pair's_order": {"agree": 10, "disagree": 0}, "mean_difference": -0.002, "mean_absolute_difference_as_percent_of_the_mean_size": 0.8, "mean_absolute_difference_in_changes_between_members_as_percent_of_their_mean_size": 2.6}}}]}